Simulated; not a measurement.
{"subject": "Diffusion of Mo in place of Al, with one Al vacancy, along the (112)[1-10] symmetric tilt boundary of CuAl2 (θ phase)", "series": ["Vacancies, alone or with a guest, diffusing along the (112)[1-10] symmetric tilt boundary of CuAl2 (θ phase), in which the moving element changes", "Diffusion of Mo in place of Al, with one Al vacancy, along grain boundaries of CuAl2 (θ phase), in which the boundary changes"], "method": "Plane-wave PAW r²SCAN, at a cutoff of 450 eV, with no spin–orbit coupling, zero-point energy, tunnelling or entropy. The periodic cell has 138 sites and one defect, 9.8 Å from its images. Its size is fixed, as are the atoms at its second boundary, 12.1 Å away. The perfect crystal's cell has 96 sites, and meshes that are about as dense. A learned potential proposed the defect's forms and the hops between them, some of several atoms at once, within about 4.5 Å of the boundary. An optimiser of ours then relaxed on r²SCAN's forces the forms that might be lowest, and the forms and saddles of the lowest routes, aiming at 0.03 eV/Å, on 6 k-points and with a Gaussian smearing of 0.25 eV. It passed by those of the host's hops that the potential, corrected by the case's DFT results, put about 0.3 eV or more under their route's top. For some lesser hop it found only a path that stays under the route's top, and no saddle. Hops in which atoms pass from site to site in a ring round the cell, or that take an antisite about half its width from the rest of the defect, were left out. Each relaxed hop was traced from end to end, in steps that move no atom by more than about 1 Å, so a short one may have no points but its ends and its top. No frequencies were calculated. Each energy is a single point on 31 k-points, with a search for lower electronic states, extrapolated from a smearing of 0.15 eV. There the program solves a few k-points and interpolates to the rest, and the search's trials take a coarser mesh. The other methods are such single points on r²SCAN's deciding structures, on 31 k-points, scaled to their own volume of CuAl2: PBEsol (360 eV, lengths × 1.0011) and RPBE (360 eV, lengths × 1.0199). Lengths, charges and moments are r²SCAN's. A route is a chain of hops that carries Mo on without end, at least partly along the named direction, and its migration barrier is its highest point over that defect's lowest form. A guest and its vacancy or extra atom travel together, within about half the cell's width, so routes on which they part are left out. Of the host's atoms only Al was sent from site to site, so forms and routes with antisites weren't sought, though any that turned up count. They could raise or lower the barrier. Each migration barrier counts from the lowest state in its own cell, so where the boundary binds the mover it can have a higher one than the crystal and still carry more.", "known_errors": "In random cases without a gap, a second search, twice as hard and on another potential, changed the easiest direction's value by 0.03 eV on average (2% of the mean value), and by over 0.1 eV in 4 of 32, and the other direction's by 0.02 eV on average (1% of the mean value), and by over 0.1 eV in 3 of 32. In tests, mostly of metals' grain boundaries, a new search in a cell of about twice the area changed the easiest direction's value by 0.15 eV on average (8% of the mean value), and by over 0.1 eV in 7 of 12, and the other direction's by 0.13 eV on average (6% of the mean value), and by over 0.1 eV in 3 of 11. One ordered boundary or interface at 0 K isn't a real one, which is more disordered and has many routes. ", "lab_check": "Too few measurements could be compared to pass or fail our migration barriers in conducting compounds. The mean error of r²SCAN was 1.56 eV for 3 loosely measured activation energies of guests in films of TiN (205% of their size, with all of ours too high). Such measurements disagree widely, and a film may have open gaps between its grains.", "clean_boundary": {"method": "r²SCAN", "crystal": "θ phase", "disorientation_deg": 59.03, "energy_J_m2": 0.232, "excess_volume_A": 0.06, "roomiest_hole_radius_A": 2.33, "roomiest_hole_radius_in_the_bulk_A": 1.85, "repeat_in_coincidence_cells": 2, "found_by": "A search of 14,672 trials on interatomic potentials, ranked by the learned PET-MAD, varied the grains' slide, the boundary's number of atoms and its repeat, at the crystal's composition. r²SCAN relaxed the lowest candidates, and this is the lowest of those that ended soundly, or the simplest that ties with it."}, "doubts": ["At the boundary a lone Al vacancy's lowest form has antisites in r²SCAN. Those weren't sought systematically beside the guest, so the pair may be only metastable, and its values don't compare with that vacancy's.", "Some of these results are doubtful; see the notes after them."], "in_the_perfect_crystal": [{"defect": "Mo in place of Al, with one Al vacancy", "searched": {"PET-MAD": {"starts": 122, "forms": 26, "paths": 50}, "r²SCAN": {"forms": 2, "paths": 1}}, "forms": [{"form": "A", "Mo": {"neighbours_A": {"Al": [2.78, 2.78, 2.78, 2.78, 2.87, 2.88, 3.39, 3.42], "Cu": [3.08, 3.08, 3.09, 3.09, 3.28, 3.29, 3.29, 3.29]}, "next_atom_beyond_those_A": 3.8, "Voronoi_volume_A3": 19.0, "from_the_nearest_Al_site_A": 1.18, "Bader_charge_e": -0.13, "moment_muB": 0.86}, "emptiest_Al_site_before_it_was_emptied": {"neighbours_A": {"Cu": [2.56, 2.56, 2.56, 2.56], "Al": [2.7, 2.85, 2.85, 3.07, 3.07, 3.07, 3.07, 3.19, 3.19, 3.19, 3.19]}, "next_atom_beyond_those_A": 4.24, "Voronoi_volume_A3": 15.6}, "nearest_atom_to_that_site_now_A": 1.52, "Mo_to_that_A": 1.52, "over_the_lowest_form_eV": {"r²SCAN": 0.0}}, {"form": "B", "Mo": {"neighbours_A": {"Al": [2.55, 2.83, 2.89, 2.9, 2.9, 2.9, 3.03, 3.04, 3.38, 3.38], "Cu": [2.7, 2.7, 2.72, 2.73]}, "next_atom_beyond_those_A": 4.04, "Voronoi_volume_A3": 16.3, "from_the_nearest_Al_site_A": 0.27, "Bader_charge_e": -0.53, "moment_muB": 0.0}, "emptiest_Al_site_before_it_was_emptied": {"neighbours_A": {"Cu": [2.56, 2.56, 2.56, 2.56], "Al": [2.7, 2.85, 2.85, 3.07, 3.07, 3.07, 3.07, 3.19, 3.19, 3.19, 3.19]}, "next_atom_beyond_those_A": 4.24, "Voronoi_volume_A3": 15.6}, "nearest_atom_to_that_site_now_A": 2.59, "Mo_to_that_A": 3.01, "over_the_lowest_form_eV": {"r²SCAN": 0.73}}], "main_hops": [{"hop": 1, "between_forms": ["B", "B"], "atoms_that_move_A": [["Mo", 3.18]], "Mo_at_the_top": {"neighbours_A": {"Cu": [2.49, 2.49], "Al": [2.73, 2.73, 2.73, 2.74]}, "next_atom_beyond_those_A": 3.04, "Voronoi_volume_A3": 17.3, "Bader_charge_e": -0.38, "moment_muB": 0.0}, "top_over_its_two_ends_eV": {"r²SCAN": [0.74, 0.74]}, "top_over_the_lowest_form_eV": {"r²SCAN": 1.47}}], "lowest_route_in_any_direction": {"hops_in_a_repeat": 6, "repeat_A": 4.8, "highest_hop": 1, "migration_barrier_eV": {"r²SCAN": 1.47, "PBEsol": 1.31, "RPBE": 1.21}}}], "at_the_boundary": [{"defect": "Mo in place of Al, with one Al vacancy", "searched": {"PET-MAD": {"starts": 732, "forms": 555, "paths": 548}, "r²SCAN": {"forms": 73, "paths": 13, "further_tops_looked_at": 23}}, "forms": [{"form": "A", "Mo": {"height_A": 0.8, "neighbours_A": {"Cu": [2.66, 2.85, 2.86, 2.91, 3.32], "Al": [2.67, 2.68, 2.73, 2.76, 2.78, 2.81, 2.88, 2.9, 3.11, 3.22]}, "next_atom_beyond_those_A": 4.3, "Voronoi_volume_A3": 15.2, "from_the_nearest_Al_site_A": 0.27, "moment_muB": 0.0}, "antisites": ["Cu on Al, 2.5 Å from the empty site"], "atoms_between_sites": ["Al"], "element_of_the_empty_site": "Cu", "emptiest_Al_site_before_it_was_emptied": {"height_A": 0.22, "neighbours_A": {"Cu": [2.43, 2.46, 2.49], "Al": [2.66, 2.68, 2.82, 2.92, 2.94, 2.96, 2.99, 3.01, 3.06]}, "next_atom_beyond_those_A": 3.76, "Voronoi_volume_A3": 14.9}, "nearest_atom_to_that_site_now_A": 0.06, "Mo_to_that_A": 2.85, "host_atoms_well_off_their_sites": 1, "over_the_lowest_form_eV": {"r²SCAN": 0.0}}, {"form": "B", "Mo": {"height_A": 0.93, "neighbours_A": {"Al": [2.64, 2.66, 2.68, 2.72, 2.74, 2.75, 2.77, 2.79, 3.32, 3.33], "Cu": [2.69, 2.8, 2.88]}, "next_atom_beyond_those_A": 4.22, "Voronoi_volume_A3": 15.3, "from_the_nearest_Al_site_A": 0.15, "moment_muB": 0.0}, "emptiest_Al_site_before_it_was_emptied": {"height_A": 2.76, "neighbours_A": {"Cu": [2.51, 2.52, 2.66, 2.68], "Al": [2.68, 2.8, 2.91, 2.95, 2.99, 3.01, 3.09, 3.13, 3.18, 3.22]}, "next_atom_beyond_those_A": 3.68, "Voronoi_volume_A3": 15.8}, "nearest_atom_to_that_site_now_A": 2.12, "Mo_to_that_A": 3.04, "host_atoms_well_off_their_sites": 3, "over_the_lowest_form_eV": {"r²SCAN": 1.11}}, {"form": "C", "Mo": {"height_A": 2.43, "neighbours_A": {"Al": [2.64, 2.66, 2.69, 2.77, 2.84, 2.89, 3.04, 3.04, 3.37], "Cu": [2.96, 2.98, 3.17, 3.24, 3.26, 3.4]}, "next_atom_beyond_those_A": 4.12, "Voronoi_volume_A3": 18.1, "from_the_nearest_Al_site_A": 1.01, "moment_muB": 0.0}, "emptiest_Al_site_before_it_was_emptied": {"height_A": 1.04, "neighbours_A": {"Cu": [2.47, 2.62, 2.85], "Al": [2.66, 2.86, 2.87, 2.99, 3.03, 3.05, 3.15]}, "next_atom_beyond_those_A": 3.31, "Voronoi_volume_A3": 17.6}, "nearest_atom_to_that_site_now_A": 2.04, "Mo_to_that_A": 2.04, "host_atoms_well_off_their_sites": 3, "over_the_lowest_form_eV": {"r²SCAN": 1.55}}], "main_hops": [{"hop": 1, "between_forms": ["one that isn't listed", "one that isn't listed"], "atoms_that_move_A": [["Al", 3.37], ["Al", 1.25], ["Mo", 1.17]], "Mo_at_the_top": {"height_A": 2.37, "neighbours_A": {"Al": [2.54, 2.6, 2.61, 2.67, 2.74, 2.83, 2.93, 2.98, 3.17], "Cu": [2.55, 2.66, 2.68]}, "next_atom_beyond_those_A": 3.83, "Voronoi_volume_A3": 14.3, "moment_muB": 0.0}, "top_over_the_lowest_form_eV": {"r²SCAN": 1.88}}, {"hop": 2, "between_forms": ["one that isn't listed", "one that isn't listed"], "atoms_that_move_A": [["Mo", 2.55], ["Al", 2.18]], "Mo_at_the_top": {"height_A": 1.27, "neighbours_A": {"Cu": [2.51, 2.63, 2.7, 2.96], "Al": [2.54, 2.67, 2.68, 2.82, 2.85, 2.93]}, "next_atom_beyond_those_A": 3.6, "Voronoi_volume_A3": 16.4, "moment_muB": 0.65}, "top_over_the_lowest_form_eV": {"r²SCAN": 1.92}}, {"hop": 3, "between_forms": ["B", "C"], "atoms_that_move_A": [["Mo", 2.1], ["Cu", 1.57], ["Al", 1.52], ["Al", 1.4], ["Al", 1.2], ["Al", 1.08], ["Al", 0.87]], "Mo_at_the_top": {"height_A": 1.32, "neighbours_A": {"Al": [2.71, 2.74, 2.77, 2.79, 2.82, 2.88, 2.92, 2.99, 3.03, 3.05, 3.47], "Cu": [2.75, 2.77, 3.32]}, "next_atom_beyond_those_A": 4.15, "Voronoi_volume_A3": 17.6, "moment_muB": 0.43}, "top_over_its_two_ends_eV": {"r²SCAN": [0.88, 0.44]}, "top_over_the_lowest_form_eV": {"r²SCAN": 1.99}}, {"hop": 4, "between_forms": ["one that isn't listed", "one that isn't listed"], "atoms_that_move_A": [["Mo", 2.7], ["Cu", 2.53], ["Al", 1.44]], "Mo_at_the_top": {"height_A": 0.38, "neighbours_A": {"Al": [2.54, 2.55, 2.62, 2.63, 2.69], "Cu": [2.6, 2.61, 2.79, 2.98]}, "next_atom_beyond_those_A": 3.38, "Voronoi_volume_A3": 16.3, "moment_muB": 0.52}, "top_over_the_lowest_form_eV": {"r²SCAN": 1.99}}], "lowest_route_along_[1-10]": {"hops_in_a_repeat": 33, "repeat_A": {"[1-10]": 8.49, "[11-1]": 4.88}, "highest_hop": 4, "migration_barrier_eV": {"r²SCAN": 1.99, "PBEsol": 2.08, "RPBE": 1.73}}, "lowest_route_along_[11-1]": {"hops_in_a_repeat": 33, "repeat_A": {"[1-10]": 8.49, "[11-1]": 4.88}, "highest_hop": 4, "migration_barrier_eV": {"r²SCAN": 1.99, "PBEsol": 2.08, "RPBE": 1.73}}}], "result": {"in the perfect crystal": {"migration_barrier_eV": {"r²SCAN": 1.47, "PBEsol": 1.31, "RPBE": 1.21}}, "along [1-10]": {"migration_barrier_eV": {"r²SCAN": 1.99, "PBEsol": 2.08, "RPBE": 1.73}}, "along [11-1]": {"migration_barrier_eV": {"r²SCAN": 1.99, "PBEsol": 2.08, "RPBE": 1.73}}, "segregation_energy_eV_negative_if_bound": {"r²SCAN": -1.04, "PBEsol": -1.24, "RPBE": -1.09}, "easiest_top_over_the_lowest_state_in_the_perfect_crystal_eV": {"r²SCAN": 0.96, "PBEsol": 0.83, "RPBE": 0.64}, "easiest_direction_less_the_perfect_crystal_eV": {"r²SCAN": 0.52, "PBEsol": 0.77, "RPBE": 0.52}, "agreement": "The methods agree on the sign. In r²SCAN, PBEsol and RPBE the migration barrier is higher along the boundary. They span 0.25 eV, or 32% of the largest.", "with_the_segregation_energy_counted": {"about": "That difference plus the segregation energy is the change in the activation energy of the flux that this defect carries, while it's dilute and in equilibrium with the perfect crystal. A strongly bound one soon fills its sites, and then gains less. Another defect may carry more.", "easiest_direction_less_the_perfect_crystal_eV": {"r²SCAN": -0.51, "PBEsol": -0.47, "RPBE": -0.56}, "agreement": "The methods agree on the sign. In r²SCAN, PBEsol and RPBE that flux has a lower activation energy along the boundary. They span 0.09 eV, or 16% of the largest."}, "log10_rates": {"about": "The common logarithm of (kT/h) exp(−E/kT), per second, with that migration barrier as E. The prefactor is assumed, and entropies and correlation are left out, so it may be off by a few powers of ten. It's for a defect that is already there.", "at_100_C": {"easiest direction": {"r²SCAN": -14.0, "PBEsol": -15.2, "RPBE": -10.5, "spread": 4.7}, "perfect crystal": {"r²SCAN": -7.0, "PBEsol": -4.8, "RPBE": -3.5, "spread": 3.5}}, "at_400_C": {"easiest direction": {"r²SCAN": -1.8, "PBEsol": -2.4, "RPBE": 0.2, "spread": 2.6}, "perfect crystal": {"r²SCAN": 2.1, "PBEsol": 3.3, "RPBE": 4.1, "spread": 2.0}}}}, "structures": {"of": "Mo in place of Al, with one Al vacancy, at the boundary, relaxed in r²SCAN", "cell_A": [[8.4873, 4.8752, 0.0], [0.0, 9.7504, 0.0], [0.0, 0.0, 24.1337]], "boundary_at_z_A": 12.07, "symbols": "Cu Cu Cu Cu Cu Cu Cu Cu Cu Cu Cu Al Al Al Al Al Al Al Al Al Al Al Al Al Al Al Cu Cu Cu Cu Cu Cu Cu Cu Cu Cu Cu Cu Cu Cu Cu Cu Cu Cu Cu Cu Cu Cu Cu Cu Cu Cu Cu Cu Cu Cu Cu Cu Cu Cu Cu Al Al Al Al Al Al Al Al Al Al Al Al Al Al Al Al Al Al Al Al Al Al Al Al Al Al Al Al Al Al Al Al Al Al Al Al Al Al Al Al Al Al Al Al Al Al Al Al Al Al Al Al Al Al Al Al Al Al Al Al Al Al Al Al Al Al Al Al Al Al Al Al Al Al Al Mo", "lowest_form_A": [[2.21, 10.49, 0.03], [5.4, 8.66, 0.21], [7.33, 7.24, 1.54], [7.44, 12.09, 1.56], [3.24, 7.19, 1.64], [3.24, 2.31, 1.65], [5.28, 12.27, 22.18], [5.28, 7.36, 22.19], [1.08, 7.25, 22.24], [1.07, 2.35, 22.29], [2.49, 5.52, 24.07], [5.26, 6.21, 0.24], [5.37, 11.35, 0.3], [1.02, 3.48, 0.87], [1.04, 8.43, 1.06], [6.68, 4.68, 1.79], [3.84, 9.62, 1.83], [6.82, 9.65, 1.85], [3.94, 4.65, 1.85], [4.6, 9.84, 22.17], [7.44, 8.48, 22.81], [7.35, 13.24, 23.09], [3.24, 3.05, 23.46], [3.14, 7.98, 23.46], [8.26, 5.86, 23.91], [8.46, 10.73, 23.94], [7.45, 6.04, 3.77], [7.49, 10.92, 3.82], [3.23, 6.01, 3.83], [3.23, 10.89, 3.85], [7.49, 4.84, 5.89], [7.48, 9.72, 5.92], [3.24, 9.7, 5.94], [3.23, 4.8, 5.92], [7.47, 13.44, 8.03], [7.51, 8.51, 8.0], [3.23, 8.5, 8.03], [3.25, 3.62, 8.03], [3.22, 2.39, 10.17], [3.25, 7.24, 10.12], [7.47, 7.38, 10.18], [7.51, 12.2, 10.16], [6.06, 9.16, 12.13], [8.75, 3.92, 11.81], [3.24, 6.01, 12.38], [1.11, 7.37, 13.62], [1.22, 2.64, 13.68], [5.07, 7.5, 13.68], [5.3, 12.29, 13.73], [1.01, 8.61, 15.79], [1.01, 3.76, 15.87], [5.21, 8.64, 15.86], [5.26, 3.82, 15.78], [0.99, 9.82, 17.87], [1.0, 4.94, 17.94], [5.28, 4.96, 17.91], [5.24, 9.84, 17.96], [1.0, 1.25, 19.99], [1.0, 6.13, 20.0], [5.26, 6.16, 20.02], [5.25, 11.03, 20.05], [1.13, 5.89, 2.41], [1.09, 1.12, 2.43], [5.35, 12.12, 3.09], [5.32, 7.29, 3.1], [8.25, 13.32, 3.8], [8.25, 8.43, 3.81], [2.43, 3.53, 3.84], [2.45, 8.41, 3.85], [5.35, 4.73, 4.49], [5.36, 9.61, 4.5], [1.1, 1.22, 5.26], [1.12, 6.1, 5.26], [6.73, 7.28, 5.91], [6.73, 12.16, 5.92], [4.0, 7.25, 5.93], [4.01, 2.38, 5.92], [1.1, 8.46, 6.6], [1.12, 3.56, 6.58], [5.36, 4.89, 7.32], [5.36, 9.8, 7.35], [8.31, 11.02, 7.99], [8.21, 6.09, 8.05], [2.44, 10.95, 8.05], [2.5, 6.06, 8.02], [5.38, 7.24, 8.62], [5.39, 12.16, 8.68], [1.12, 8.67, 9.43], [1.14, 3.79, 9.41], [6.8, 9.87, 9.91], [6.9, 4.87, 10.4], [3.99, 9.74, 10.06], [4.04, 4.81, 10.1], [1.09, 6.27, 11.09], [1.13, 1.34, 11.06], [5.37, 11.72, 11.4], [5.37, 6.84, 11.35], [0.03, 3.84, 11.93], [3.02, 8.44, 12.24], [3.22, 3.36, 12.41], [7.45, 11.11, 13.08], [1.5, 9.95, 13.7], [5.23, 4.96, 13.37], [1.65, 5.02, 13.87], [4.37, 10.0, 13.9], [7.34, 8.55, 14.42], [7.48, 13.67, 14.25], [3.19, 2.51, 15.19], [3.11, 7.33, 15.15], [0.21, 1.37, 15.74], [0.21, 6.22, 15.84], [6.03, 11.1, 15.86], [5.99, 6.25, 15.71], [3.11, 9.9, 16.52], [3.14, 5.03, 16.55], [7.38, 13.44, 17.17], [7.35, 8.58, 17.24], [1.76, 7.38, 17.89], [1.78, 2.49, 17.91], [4.48, 7.39, 17.94], [4.51, 12.28, 17.9], [7.38, 6.22, 18.54], [7.37, 11.1, 18.57], [3.12, 9.73, 19.34], [3.14, 4.87, 19.35], [0.2, 3.62, 19.98], [0.21, 8.52, 19.97], [6.04, 3.69, 20.02], [6.02, 8.58, 20.05], [3.13, 7.4, 20.67], [3.13, 2.52, 20.68], [7.38, 5.93, 21.36], [7.39, 10.93, 21.39], [1.72, 4.76, 21.9], [1.76, 9.66, 21.91], [4.54, 4.93, 22.06], [7.5, 6.27, 12.87]], "top_of_the_easiest_route_A": [[2.21, 10.49, 0.03], [5.4, 8.66, 0.21], [7.33, 7.24, 1.54], [7.44, 12.09, 1.56], [3.24, 7.19, 1.64], [3.24, 2.31, 1.65], [5.28, 12.27, 22.18], [5.28, 7.36, 22.19], [1.08, 7.25, 22.24], [1.07, 2.35, 22.29], [2.49, 5.52, 24.07], [5.26, 6.21, 0.24], [5.37, 11.35, 0.3], [1.02, 3.48, 0.87], [1.04, 8.43, 1.06], [6.68, 4.68, 1.79], [3.84, 9.62, 1.83], [6.82, 9.65, 1.85], [3.94, 4.65, 1.85], [4.6, 9.84, 22.17], [7.44, 8.48, 22.81], [7.35, 13.24, 23.09], [3.24, 3.05, 23.46], [3.14, 7.98, 23.46], [8.26, 5.86, 23.91], [8.46, 10.73, 23.94], [7.47, 6.05, 3.75], [7.51, 10.94, 3.8], [3.25, 6.02, 3.8], [3.24, 10.91, 3.82], [7.52, 4.86, 5.87], [7.52, 9.74, 5.89], [3.27, 9.71, 5.88], [3.27, 4.84, 5.88], [7.54, 13.41, 7.99], [7.51, 8.57, 7.98], [3.28, 8.5, 7.93], [3.31, 3.68, 7.96], [3.22, 2.36, 10.01], [3.34, 7.34, 10.09], [7.62, 7.36, 10.13], [7.43, 12.24, 10.25], [7.42, 8.45, 12.3], [6.2, 4.13, 12.05], [3.11, 6.19, 12.37], [1.07, 7.39, 13.65], [0.83, 2.51, 13.71], [5.16, 7.46, 13.68], [5.32, 12.21, 13.75], [0.97, 8.57, 15.84], [0.95, 3.68, 15.93], [5.15, 8.59, 15.88], [5.17, 3.68, 15.86], [0.97, 9.78, 17.91], [0.97, 4.89, 17.98], [5.2, 4.91, 17.94], [5.19, 9.79, 17.98], [0.97, 1.21, 20.02], [0.98, 6.11, 20.03], [5.22, 6.13, 20.04], [5.23, 11.0, 20.07], [1.14, 5.89, 2.4], [1.09, 1.1, 2.41], [5.36, 12.14, 3.08], [5.34, 7.3, 3.1], [8.27, 13.34, 3.78], [8.26, 8.44, 3.79], [2.44, 3.54, 3.83], [2.46, 8.41, 3.83], [5.39, 4.75, 4.47], [5.39, 9.62, 4.47], [1.13, 1.24, 5.23], [1.14, 6.12, 5.23], [6.76, 7.3, 5.89], [6.76, 12.18, 5.91], [4.05, 7.26, 5.88], [4.05, 2.41, 5.86], [1.14, 8.46, 6.56], [1.15, 3.6, 6.52], [5.41, 4.94, 7.31], [5.4, 9.82, 7.3], [8.26, 11.01, 8.04], [8.32, 6.15, 7.95], [2.52, 10.97, 7.92], [2.52, 6.11, 7.99], [5.44, 7.3, 8.62], [5.4, 12.15, 8.64], [1.2, 8.69, 9.37], [1.15, 3.8, 9.24], [6.85, 9.77, 10.21], [6.79, 5.0, 9.89], [4.06, 9.76, 9.92], [3.91, 4.78, 10.28], [1.15, 6.16, 10.76], [1.2, 1.32, 11.1], [5.09, 11.7, 11.44], [5.46, 6.88, 11.36], [0.15, 8.75, 11.88], [3.03, 8.57, 12.19], [7.48, 10.98, 12.82], [7.3, 6.1, 13.28], [1.66, 9.98, 13.91], [4.52, 4.84, 13.74], [1.61, 4.97, 13.95], [4.5, 9.95, 13.85], [7.29, 8.79, 14.64], [7.36, 13.38, 14.48], [3.05, 2.53, 14.92], [3.09, 7.3, 15.11], [0.11, 1.3, 15.88], [0.2, 6.17, 15.89], [6.01, 11.05, 15.92], [5.89, 6.16, 15.84], [3.08, 9.92, 16.5], [3.06, 4.97, 16.53], [7.32, 13.4, 17.28], [7.3, 8.51, 17.36], [1.73, 7.33, 17.93], [1.75, 2.45, 17.96], [4.43, 7.35, 17.96], [4.45, 12.23, 17.97], [7.33, 6.15, 18.59], [7.34, 11.05, 18.6], [3.09, 9.72, 19.36], [3.1, 4.84, 19.38], [0.18, 3.59, 20.03], [0.19, 8.49, 20.0], [6.01, 3.67, 20.03], [6.0, 8.55, 20.06], [3.12, 7.38, 20.69], [3.11, 2.48, 20.69], [7.36, 5.94, 21.38], [7.38, 10.93, 21.41], [1.72, 4.75, 21.92], [1.75, 9.65, 21.92], [4.54, 4.92, 22.08], [1.84, 3.8, 11.69]]}, "notes_on_the_results": {"doubts": ["For Mo in place of Al, with one Al vacancy, at the boundary: its lowest form has an atom on another element's site, and might come apart. Such forms weren't sought systematically, so other cells may have one that was missed. In r²SCAN, at the relaxations' settings, it lies 0.44 eV under the lowest relaxed form with none, from which its barriers would be that much lower. The relaxed hops of its routes don't pass that form, so its barriers assume equilibrium between the forms, and leaving it may take more.", "For Mo in place of Al, with one Al vacancy, at the boundary: its route along [1-10] passes a form with an atom on another element's site, and such routes weren't sought systematically.", "For Mo in place of Al, with one Al vacancy, at the boundary: its route along [11-1] passes a form with an atom on another element's site, and such routes weren't sought systematically."]}, "run_times": ["search for forms and paths on the learned potential PET-MAD (137 atoms): 11,766 s on 16 vCPUs (AMD EPYC).", "r²SCAN relaxations of forms, paths and saddles in the DFT code, 30 runs (137 atoms): 31 to 446 s each on one H100.", "force constants on the learned potential PET-MAD, from which DFT's optimiser starts, 26 runs (137 atoms): 52 to 364 s each on 8 vCPUs (AMD EPYC, Intel Xeon).", "search for forms and paths on the learned potential PET-MAD, 14 runs (95 to 137 atoms): 4 to 797 s each on 8 vCPUs (AMD EPYC, Intel Xeon).", "r²SCAN single point, with a search for lower electronic states, in the DFT code, 10 runs (95 to 137 atoms): 19 to 41 s each on one H100.", "PBEsol stresses of the perfect crystal, for its lattice, in the DFT code (6 atoms): 51 s on 16 vCPUs (AMD EPYC).", "PBEsol single point, with a search for lower electronic states, in the DFT code, 5 runs (95 to 137 atoms): 14 to 18 s each on one H100.", "RPBE stresses of the perfect crystal, for its lattice, in the DFT code (6 atoms): 49 s on 16 vCPUs (AMD EPYC).", "RPBE single point, with a search for lower electronic states, in the DFT code, 6 runs (95 to 138 atoms): 15 to 24 s each on one H100.", "r²SCAN single point, with a search for lower electronic states, in the DFT code (138 atoms): 25 s on one H200.", "PBEsol single point, with a search for lower electronic states, in the DFT code (138 atoms): 15 s on one H200.", "r²SCAN relaxations of forms, paths and saddles in the DFT code, 3 runs (95 atoms): 348 to 2,107 s each on 8 vCPUs (AMD EPYC 9755).", "r²SCAN single point, with a search for lower electronic states, in the DFT code (96 atoms): 247 s on 8 vCPUs (AMD EPYC).", "PBEsol single point, with a search for lower electronic states, in the DFT code (96 atoms): 120 s on 8 vCPUs (AMD EPYC).", "RPBE single point, with a search for lower electronic states, in the DFT code (96 atoms): 129 s on 8 vCPUs (AMD EPYC)."]}